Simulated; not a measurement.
{"property": "energy of a planar fault", "host": "GaP", "host_structure": "zinc-blende", "fault": "antiphase boundary on (1 1 0)", "condition": "2×10²⁰ free electrons per cm³", "series": ["The antiphase boundary on (1 1 0) in zinc-blende GaP, by free carriers"], "definition": "The energy is the excess over the perfect crystal, for each unit of the fault's area. The two elements change places across the boundary, so that as built like atoms bond, as many of each. As it relaxed, its two sides moved 0.4 Å sideways from the ideal structure's. The carriers have a uniform background of opposite charge in place of dopants, in the neutral crystal's lattice. The smearing weakens their binding, and a deep level can draw only on the carriers of this short cell.", "method": "r²SCAN, with plane waves and PAW, in a periodic cell of 60 atoms with no vacuum, and two boundaries in its 58 Å. Its structure was searched for in the unstrained neutral crystal. The learned potential PET-MAD relaxed 4 shaken starts, and 4 in cells doubled in the plane. r²SCAN relaxed the ideal structure, the potential's lowest and a shake of the best, with the atoms and the cell's third vector free. No atom was added or removed. The best was then shaken and relaxed again with the free carriers, so a quite different form that this favours would be missed. The plane waves faded out smoothly about a cutoff of 360 eV, with Gaussian smearing of 0.1 eV, and energies are taken to zero width. It was relaxed on 13×10×1 k-points, and its energy is on 26×19×2. The DFT code's search for lower electronic states ran on each final structure, and included magnetic ones. HSE06, PBEsol and LDA repeated it as single points on r²SCAN's structures, at 300, 300 and 300 eV. The structures were scaled by 0.998 for PBEsol and 0.989 for LDA, which brings the pure host to that functional's own volume. HSE06 took the coarser mesh, and its energies add r²SCAN's change from that to the finer one. There is no spin–orbit coupling, and no vibration or temperature. Neighbours are listed out to 2.88 Å, or to 1.22 times the nearest one's distance if that is more.", "known_errors": "Boundaries of this sort haven't been checked against measurements. Cells half as long again moved 14 faults' energies by 1.2 mJ/m² (0.5%) on average, and at most by 9 (2.5%). A search with about three times the starts changed none of 19 boundaries drawn at random. The effect of strain or of carriers hasn't been checked against measurements.", "fault_energy_mJ_per_m2": {"r2SCAN": 572, "HSE06": 582, "PBEsol": 493, "LDA": 493}, "agreement": "The methods agree on the sign. They span 89, or 17% of their mean size.", "at_the_fault_r2SCAN": {"energy_for_each_cell_of_the_plane_meV": 750.7, "area_of_that_cell_ang2": 21.02, "on_the_coarser_mesh_mJ_per_m2": 573, "expansion_along_the_normal_ang": 0.02, "nearest_inequivalent_atoms": [{"element": "Ga", "height_ang": -4.85, "neighbours_ang": "1 P at 2.345, 1 P at 2.355, 2 P at 2.361", "bader_charge_e": 0.92}, {"element": "P", "height_ang": -4.81, "neighbours_ang": "2 Ga at 2.361, 1 Ga at 2.368, 1 Ga at 2.375", "bader_charge_e": -0.92}, {"element": "P", "height_ang": -2.93, "neighbours_ang": "1 Ga at 2.345, 3 Ga at 2.356", "bader_charge_e": -0.93}, {"element": "Ga", "height_ang": -2.87, "neighbours_ang": "2 P at 2.357, 1 P at 2.375, 1 P at 2.398", "bader_charge_e": 0.91}, {"element": "P", "height_ang": -0.97, "neighbours_ang": "1 P at 2.218, 2 Ga at 2.388, 1 Ga at 2.398", "bader_charge_e": -0.63}, {"element": "Ga", "height_ang": -0.92, "neighbours_ang": "1 P at 2.355, 2 P at 2.388, 1 Ga at 2.412", "bader_charge_e": 0.63}]}, "perfect_crystal_r2SCAN": {"space_group": "F-43m (216)", "unstrained_cell_to_which_the_indices_refer": {"a_ang": 5.452, "b_ang": 5.452, "c_ang": 5.452, "alpha": 90.0, "beta": 90.0, "gamma": 90.0}, "bulk_modulus_at_fixed_shape_and_sites_GPa": 88, "unstrained_gap_eV": 1.85, "atoms": [{"element": "Ga", "neighbours_ang": "4 P at 2.361", "bader_charge_e": 0.92}, {"element": "P", "neighbours_ang": "4 Ga at 2.361", "bader_charge_e": -0.93}]}, "structure_r2SCAN": {"space_group": "Pmma (51)", "cell_ang": [[3.855, 0.0, 0.0], [0.0, 5.452, 0.0], [0.0, 0.0, 57.868]], "atoms_ang": ["Ga 1.926 2.945 0.947", "P -0.001 4.309 0.950", "Ga -0.001 0.219 2.881", "P 1.926 1.582 2.872", "Ga 1.926 2.945 4.798", "P -0.001 4.309 4.812", "Ga -0.001 0.220 6.748", "P 1.926 1.582 6.719", "Ga 1.926 2.943 8.641", "P -0.001 4.307 8.682", "Ga -0.001 0.233 10.616", "P 1.926 1.588 10.555", "Ga 1.926 2.818 12.562", "P -0.001 4.227 12.520", "P -0.001 -0.139 14.454", "Ga 1.926 1.270 14.412", "P 1.926 2.500 16.419", "Ga -0.001 3.855 16.358", "P -0.001 -0.219 18.292", "Ga 1.926 1.145 18.333", "P 1.926 2.506 20.255", "Ga -0.001 3.868 20.227", "P -0.001 -0.221 22.162", "Ga 1.926 1.143 22.177", "P 1.926 2.505 24.102", "Ga -0.001 3.869 24.093", "P -0.001 -0.221 26.024", "Ga 1.926 1.143 26.028", "P 1.926 2.505 27.954", "Ga -0.001 3.869 27.954", "P -0.001 -0.221 29.884", "Ga 1.926 1.143 29.881", "P 1.926 2.505 31.806", "Ga -0.001 3.869 31.815", "P -0.001 -0.221 33.746", "Ga 1.926 1.143 33.732", "P 1.926 2.506 35.653", "Ga -0.001 3.868 35.682", "P -0.001 -0.219 37.616", "Ga 1.926 1.145 37.575", "P 1.926 2.500 39.489", "Ga -0.001 3.855 39.550", "P -0.001 -0.139 41.454", "Ga 1.926 1.270 41.496", "Ga 1.926 2.818 43.346", "P -0.001 4.227 43.388", "Ga -0.001 0.233 45.292", "P 1.926 1.588 45.353", "Ga 1.926 2.943 47.267", "P -0.001 4.307 47.226", "Ga -0.001 0.220 49.161", "P 1.926 1.582 49.189", "Ga 1.926 2.945 51.111", "P -0.001 4.309 51.096", "Ga -0.001 0.219 53.027", "P 1.926 1.582 53.036", "Ga 1.926 2.945 54.962", "P -0.001 4.309 54.958", "Ga -0.001 0.219 56.888", "P 1.926 1.582 56.888"]}, "notes_on_the_results": {"doubts": ["In HSE06 the DFT code warned of excitonic_instability. That is a numerical caution on a cell with little or no gap, and not a finding."]}, "run_times": ["r²SCAN relaxation of the perfect crystal, in the DFT code (2 atoms): 7 s on 8 vCPUs (AMD EPYC).", "a search of a boundary's structures on the learned potential PET-MAD (60 atoms): 73 s on 16 vCPUs (AMD EPYC).", "r²SCAN relaxation of a fault, with single points of it and of the perfect crystal, in the DFT code (60 atoms): 436 s on 16 vCPUs (AMD EPYC).", "r²SCAN relaxation of a fault under its strain or carriers, with single points of it and of the perfect crystal, in the DFT code, in which at least one calculation stopped for want of memory (60 atoms): 3,359 s on 16 vCPUs (Intel Xeon).", "HSE06 single points on r²SCAN's structures, in the DFT code (60 atoms): 1,159 s on 32 vCPUs (AMD EPYC).", "PBEsol search for the perfect crystal's volume, in the DFT code (2 atoms): 5 s on 8 vCPUs (AMD EPYC).", "PBEsol single points on r²SCAN's structures, in the DFT code (60 atoms): 266 s on 32 vCPUs (AMD EPYC 9755).", "LDA search for the perfect crystal's volume, in the DFT code (2 atoms): 5 s on 8 vCPUs (AMD EPYC).", "LDA single points on r²SCAN's structures, in the DFT code (60 atoms): 214 s on 32 vCPUs (AMD EPYC)."]}